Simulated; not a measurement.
{"material": "Pmmn Ag₃Sn(021) on Cmce P(010)", "family": "metals on semiconductors and insulators", "design": {"substrate": "P", "film": "Ag3Sn", "fit": 1}, "method": "One abrupt interface between two stoichiometric slabs in vacuum, at 0 K, with the film strained to the substrate. Indices are on the axes of each space group's standard setting. Each crystal was relaxed beforehand in r²SCAN+rVV10 in VASP. The learned potential PET-MAD ranked its faces and endings, and with D3 chose the arrangement, and but for magnetic metals and some other magnets set the film's thinning and inner displacements and each slab's far face, which DFT holds as they are. r²SCAN+rVV10 in our DFT code (PAW, 480 eV, dipole correction) relaxed up to 6 Å on each side of the interface, and the same atoms of each slab alone, for up to three pairs of endings. The values are those of the pair with the highest work of separation less the cost of its two cuts, which is the potential's less what the bare slabs gain in DFT. Band edges are those of the unstrained bulk crystals in HSE06, plus any spin–orbit shift from r²SCAN in VASP, lined up by the atoms' potentials in each slab's middle, and followed to the interface along any field there.", "check_against_measurements": {"summary": "The barriers were compared with published measurements on 249 pairs, whatever face was measured and with a pair's two barriers related by its measured gap, and were 0.45 eV off for electrons and 0.53 for holes (root mean square), with the largest misses on wide gaps. Their differences between two substrates under one metal beat predicting none, though for electrons only narrowly without the gaps of over 5 eV, but those between two metals on one substrate didn't: they were 0.44 eV off against 0.38, though 70% of those measured at 0.2 eV or more had the right sign. The works were compared with those of 62 pairs, mostly from liquid drops on ceramics or glass and then raised by 28% (the median by which the solid metals' calculated surface energies exceed their liquids' measured surface tensions), and were 0.76 J/m² too high on average, most of all on nitrides, SiC and diamond, and their differences were worse than predicting none (1.04 against 0.54 J/m²). The dipole is unchecked. Where two metals' barriers were calculated to differ by 0.65 eV or more, the measured difference was typically a third of that, so a ranking of metals is the calculation's, and may not hold in real contacts. The 25 electron barriers that were calculated at 0.6 eV or less, with 1.5 eV or more for holes, were 0.5 eV too low on average. About a fifth of the library was added after this comparison: most of its magnets, ordered alloys and semimetals, every crystal of over 24 atoms, and those with Pr, Nd or a noble gas. Eleven electron barriers with those metals, seven of them Cr's, were then 0.77 eV off, or 0.43 without Cr on BN, which was 2.2 eV too low. Three more were stopped unfinished.", "properties": {"electron barrier": {"bar": "missed, with an error in a change of substrate of 0.63 eV, against a bar of 0.40 and 1.31 for predicting no change", "least_change_taken_as_resolved": "0.65 eV"}, "hole barrier": {"bar": "missed, with an error in a change of substrate of 0.80 eV, against a bar of 0.40 and 1.71 for predicting no change", "least_change_taken_as_resolved": "0.8 eV"}}, "failed": {"a barrier's change between two metals on one substrate": "an error of 0.44 eV, against a bar of 0.40 and 0.38 for predicting no change", "work of separation": "an error in a change of 1.04 J/m², against a bar of 0.45 and 0.54 for predicting no change"}}, "known_limit": "Against measurements of liquid metals on crystals with a gap, this method's works of separation did worse than predicting no change. They are those of ideal, clean faces, and can be many times the measured ones, above all on diamond, SiC and nitrides. Our DFT code often warns that a k-mesh, which is shifted off Γ, lacks the crystal's symmetry. For 107 bulk crystals with that warning, the HSE06 gaps were within 0.1 eV of VASP's. Its effect on the slabs is untested.", "warnings": ["Nothing tests how far the two crystals would react in time, or whether this interface could be grown. Other faces, endings or oxygen contents can give very different values."], "caution": "Some of these results are doubtful; see the notes after them.", "substrate": {"formula": "P", "space_group": "Cmce", "lattice_lengths_A": [3.287, 10.659, 4.484], "face": "(010)", "cells_in_the_ending": 1, "outer_planes_before_relaxing": "P₂, P₂ at 2.1 Å", "hse06_gap_eV": 0.39, "r2scan_rvv10_gap_without_spin_orbit_coupling_eV": 0.01, "spin_orbit_coupling_included": false, "bare_ionisation_energy_eV": 4.66, "bare_electron_affinity_eV": 4.27}, "film": {"formula": "Ag3Sn", "space_group": "Pmmn", "lattice_lengths_A": [4.764, 6.022, 5.165], "face": "(021)", "cells_in_the_ending": 1, "outer_planes_before_relaxing": "Ag₃Sn, Ag₃Sn at 0.9 Å, Ag₃Sn at 2.6 Å", "on_the_relaxed_bare_face": "each element's outermost atom lies at a depth of 0.0 Å for Sn and 0.2 Å for Ag", "note": "The lattice lengths are the unstrained crystal's, and the bare levels the strained film's.", "bare_work_function_eV": 4.41}, "fit": "2 cells of Ag₃Sn(021) on 8 of P(010), with [100] along [10-2], in 117.9 Å² and 240 atoms; the film is strained by +3.6% and −0.1% in the plane and −2.1% along its normal", "values": {"electron_barrier_eV": 0.24, "hole_barrier_eV": 0.15, "work_of_separation_J_per_m2": 0.66, "shortest_distance_across_A": 2.64, "interface_dipole_eV": -0.09}, "standard_errors": {"electron_barrier_eV": 0.2, "hole_barrier_eV": 0.2, "interface_dipole_eV": 0.2}, "definitions": {"electron_barrier_eV": "The substrate's conduction edge less the Fermi level.", "hole_barrier_eV": "The Fermi level less the substrate's valence edge.", "work_of_separation_J_per_m2": "The energy to part the interface into two relaxed slabs, with the film still strained.", "shortest_distance_across_A": "The shortest distance between an atom of the substrate and one of the film.", "interface_dipole_eV": "How far joining raises the film's levels against the substrate's, from where a common vacuum level puts them.", "standard_errors": "Rough allowances for tied endings, a field in a slab, charge in r²SCAN's bands or a semimetal's gap on the k-mesh. They aren't statistical, and leave out the method's own error."}, "search": ["the learned potential PET-MAD, with D3's dispersion, relaxed 32 placings, and has a work of separation of 0.84 J/m² for this one", "P ends, before relaxing and in one cell of its face, in P₂, P₂ at 2.1 Å", "Ag₃Sn ends, before relaxing and in one cell of its face, in Ag₃Sn, Ag₃Sn at 0.9 Å, Ag₃Sn at 2.6 Å"], "other_endings": [], "bonding": "shortest distance across 2.64 Å (Ag–P, the film's atom first); contacts within 1.17 times their covalent radii and 0.7 Å of both atoms' shortest: Ag–P 5.1 per nm² at 2.64–2.89 Å, Sn–P 0.8 per nm² at 2.81 Å", "structure": {"cell_A": [[3.287, 8.967, 0.0], [-13.149, 0.0, 0.0], [0.0, 0.0, 50.4]], "symbols": "P P P P P P P P P P P P P P P P P P P P P P P P P P P P P P P P P P P P P P P P P P P P P P P P P P P P P P P P P P P P P P P P P P P P P P P P P P P P P P P P P P P P P P P P P P P P P P P P P P P P P P P P P P P P P P P P P P P P P P P P P P P P P P P P P P P P P P P P P P P P P P P P P P P P P P P P P P P P P P P P Ag Sn Ag Ag Ag Ag Sn Ag Ag Sn Ag Ag Ag Ag Sn Ag Ag Sn Ag Ag Ag Ag Sn Ag Ag Sn Ag Ag Ag Ag Sn Ag Ag Sn Ag Ag Ag Ag Sn Ag Ag Sn Ag Ag Ag Ag Sn Ag Ag Sn Ag Ag Ag Ag Sn Ag Ag Sn Ag Ag Ag Ag Sn Ag Ag Sn Ag Ag Ag Ag Sn Ag Ag Sn Ag Ag Ag Ag Sn Ag", "substrate_atoms": 160, "positions_from_the_learned_potential_A": [[-8.23, 1.89, 6.74], [-9.87, 0.44, 6.74], [-8.23, 2.67, 8.83], [-9.87, 4.14, 8.83], [-9.86, 1.85, 12.05], [-8.22, 0.39, 12.05], [-9.86, 2.63, 14.16], [-8.22, 4.1, 14.16], [-8.22, 1.85, 17.38], [-9.86, 0.39, 17.38], [-8.22, 2.63, 19.49], [-9.86, 4.1, 19.49], [-9.86, 1.85, 22.71], [-8.22, 0.39, 22.71], [-9.86, 2.63, 24.82], [-8.22, 4.1, 24.82], [-8.23, 1.79, 27.93], [-9.9, 0.34, 27.98], [-8.2, 2.41, 30.08], [-9.79, 3.96, 30.17], [-8.23, 6.38, 6.74], [-9.87, 4.92, 6.74], [-8.23, 7.16, 8.83], [-9.87, 8.62, 8.83], [-9.86, 6.34, 12.05], [-8.22, 4.87, 12.05], [-9.86, 7.11, 14.16], [-8.22, 8.58, 14.16], [-8.22, 6.34, 17.38], [-9.86, 4.87, 17.38], [-8.22, 7.11, 19.49], [-9.86, 8.58, 19.49], [-9.86, 6.34, 22.71], [-8.22, 4.87, 22.71], [-9.86, 7.11, 24.82], [-8.22, 8.58, 24.82], [-8.21, 6.23, 28.01], [-9.86, 4.77, 28.06], [-8.2, 6.97, 30.13], [-9.86, 8.46, 30.25], [-4.94, 1.89, 6.74], [-6.58, 0.44, 6.74], [-4.94, 2.67, 8.83], [-6.58, 4.14, 8.83], [-6.57, 1.85, 12.05], [-4.93, 0.39, 12.05], [-6.57, 2.63, 14.16], [-4.93, 4.1, 14.16], [-4.93, 1.85, 17.38], [-6.57, 0.39, 17.38], [-4.93, 2.63, 19.49], [-6.57, 4.1, 19.49], [-6.57, 1.85, 22.71], [-4.93, 0.39, 22.71], [-6.57, 2.63, 24.82], [-4.93, 4.1, 24.82], [-4.89, 1.75, 27.88], [-6.57, 0.31, 27.89], [-4.85, 2.47, 30.01], [-6.54, 3.88, 30.19], [-4.94, 6.38, 6.74], [-6.58, 4.92, 6.74], [-4.94, 7.16, 8.83], [-6.58, 8.62, 8.83], [-6.57, 6.34, 12.05], [-4.93, 4.87, 12.05], [-6.57, 7.11, 14.16], [-4.93, 8.58, 14.16], [-4.93, 6.34, 17.38], [-6.57, 4.87, 17.38], [-4.93, 7.11, 19.49], [-6.57, 8.58, 19.49], [-6.57, 6.34, 22.71], [-4.93, 4.87, 22.71], [-6.57, 7.11, 24.82], [-4.93, 8.58, 24.82], [-4.94, 6.25, 28.06], [-6.56, 4.77, 28.08], [-4.91, 7.1, 30.19], [-6.61, 8.5, 30.1], [-1.65, 1.89, 6.74], [-3.3, 0.44, 6.74], [-1.65, 2.67, 8.83], [-3.3, 4.14, 8.83], [-3.29, 1.85, 12.05], [-1.64, 0.39, 12.05], [-3.29, 2.63, 14.16], [-1.64, 4.1, 14.16], [-1.64, 1.85, 17.38], [-3.29, 0.39, 17.38], [-1.64, 2.63, 19.49], [-3.29, 4.1, 19.49], [-3.29, 1.85, 22.71], [-1.64, 0.39, 22.71], [-3.29, 2.63, 24.82], [-1.64, 4.1, 24.82], [-1.6, 1.77, 28.02], [-3.24, 0.29, 27.99], [-1.62, 2.56, 30.14], [-3.28, 4.04, 30.1], [-1.65, 6.38, 6.74], [-3.3, 4.92, 6.74], [-1.65, 7.16, 8.83], [-3.3, 8.62, 8.83], [-3.29, 6.34, 12.05], [-1.64, 4.87, 12.05], [-3.29, 7.11, 14.16], [-1.64, 8.58, 14.16], [-1.64, 6.34, 17.38], [-3.29, 4.87, 17.38], [-1.64, 7.11, 19.49], [-3.29, 8.58, 19.49], [-3.29, 6.34, 22.71], [-1.64, 4.87, 22.71], [-3.29, 7.11, 24.82], [-1.64, 8.58, 24.82], [-1.63, 6.27, 27.97], [-3.28, 4.82, 27.98], [-1.68, 7.14, 30.07], [-3.3, 8.63, 30.05], [-11.51, 1.89, 6.74], [-0.01, 0.44, 6.74], [-11.51, 2.67, 8.83], [-0.01, 4.14, 8.83], [0.0, 1.85, 12.05], [-11.5, 0.39, 12.05], [0.0, 2.63, 14.16], [-11.5, 4.1, 14.16], [-11.5, 1.85, 17.38], [0.0, 0.39, 17.38], [-11.5, 2.63, 19.49], [-0.0, 4.1, 19.49], [0.0, 1.85, 22.71], [-11.5, 0.39, 22.71], [0.0, 2.63, 24.82], [-11.5, 4.1, 24.82], [-11.53, 1.79, 28.11], [0.02, 0.29, 28.1], [-11.51, 2.57, 30.26], [0.0, 4.07, 30.19], [1.64, 6.38, 6.74], [-0.01, 4.92, 6.74], [1.64, 7.16, 8.83], [-0.01, 8.62, 8.83], [0.0, 6.34, 12.05], [1.64, 4.87, 12.05], [-0.0, 7.11, 14.16], [1.64, 8.58, 14.16], [1.64, 6.34, 17.38], [-0.0, 4.87, 17.38], [1.64, 7.11, 19.49], [0.0, 8.58, 19.49], [0.0, 6.34, 22.71], [1.64, 4.87, 22.71], [-0.0, 7.11, 24.82], [1.64, 8.58, 24.82], [1.66, 6.26, 28.06], [0.02, 4.8, 28.04], [1.6, 7.03, 30.2], [0.01, 8.57, 30.15], [-7.08, 6.37, 43.37], [0.3, 8.61, 43.66], [-5.82, 0.75, 43.38], [-10.0, 7.5, 43.35], [0.9, 5.8, 42.81], [-4.78, 8.03, 42.78], [-9.37, 4.7, 43.0], [-1.94, 6.94, 42.81], [1.72, 8.05, 41.01], [-7.25, 1.31, 40.98], [-8.55, 6.94, 40.95], [-4.37, 0.19, 40.98], [-3.34, 7.47, 40.22], [-10.74, 5.22, 40.28], [-0.51, 6.36, 40.25], [-7.99, 4.16, 40.28], [-5.8, 0.75, 38.51], [-9.94, 7.47, 38.49], [0.31, 8.61, 38.5], [-7.09, 6.37, 38.49], [-9.31, 4.68, 37.68], [-1.92, 6.92, 37.68], [-4.82, 8.05, 37.69], [0.9, 5.82, 37.67], [-8.5, 6.93, 35.97], [-4.33, 0.18, 35.92], [-7.34, 1.35, 35.98], [1.79, 8.05, 35.93], [-0.38, 6.32, 35.17], [-7.95, 4.14, 35.19], [-10.77, 5.24, 35.04], [-3.39, 7.49, 35.26], [0.34, 8.58, 33.32], [-7.13, 6.42, 33.42], [-9.95, 7.54, 33.35], [-5.89, 0.73, 33.43], [-4.77, 7.93, 32.84], [1.0, 5.82, 32.5], [-1.91, 6.81, 32.75], [-9.38, 4.74, 32.57], [-8.72, 1.88, 43.37], [-1.35, 4.13, 43.66], [-4.17, 5.24, 43.38], [-11.64, 3.02, 43.35], [-0.74, 1.32, 42.81], [-6.42, 3.55, 42.78], [-11.02, 0.22, 43.0], [-3.58, 2.45, 42.81], [0.08, 3.56, 41.01], [-5.61, 5.79, 40.98], [-10.19, 2.45, 40.95], [-2.72, 4.67, 40.98], [-4.98, 2.99, 40.22], [-12.39, 0.74, 40.28], [-2.15, 1.88, 40.25], [-6.35, 8.65, 40.28], [-4.16, 5.23, 38.51], [-11.58, 2.99, 38.49], [-1.33, 4.13, 38.5], [-8.74, 1.89, 38.49], [-10.95, 0.19, 37.68], [-3.56, 2.43, 37.68], [-6.47, 3.57, 37.69], [-0.74, 1.33, 37.67], [-10.13, 2.43, 35.93], [-2.67, 4.62, 35.93], [-5.7, 5.84, 35.97], [0.16, 3.54, 35.94], [-2.03, 1.83, 35.14], [-6.27, 8.64, 35.19], [-12.39, 0.77, 34.99], [-5.1, 3.03, 35.21], [-1.19, 4.05, 33.35], [-8.61, 1.89, 33.34], [-11.6, 2.97, 33.28], [-4.17, 5.22, 33.5], [-6.47, 3.71, 32.79], [-0.7, 1.26, 32.46], [-3.66, 2.41, 32.79], [-10.8, 0.26, 32.53]], "relaxed_positions_A": [[-8.23, 1.89, 6.74], [-9.87, 0.44, 6.74], [-8.23, 2.67, 8.83], [-9.87, 4.14, 8.83], [-9.86, 1.85, 12.05], [-8.22, 0.39, 12.05], [-9.86, 2.63, 14.16], [-8.22, 4.1, 14.16], [-8.22, 1.85, 17.38], [-9.86, 0.39, 17.38], [-8.22, 2.63, 19.49], [-9.86, 4.1, 19.49], [-9.86, 1.85, 22.71], [-8.22, 0.39, 22.71], [-9.86, 2.63, 24.82], [-8.22, 4.1, 24.82], [-8.23, 1.79, 27.93], [-9.89, 0.33, 27.98], [-8.2, 2.42, 30.1], [-9.8, 3.98, 30.19], [-8.23, 6.38, 6.74], [-9.87, 4.92, 6.74], [-8.23, 7.16, 8.83], [-9.87, 8.62, 8.83], [-9.86, 6.34, 12.05], [-8.22, 4.87, 12.05], [-9.86, 7.11, 14.16], [-8.22, 8.58, 14.16], [-8.22, 6.34, 17.38], [-9.86, 4.87, 17.38], [-8.22, 7.11, 19.49], [-9.86, 8.58, 19.49], [-9.86, 6.34, 22.71], [-8.22, 4.87, 22.71], [-9.86, 7.11, 24.82], [-8.22, 8.58, 24.82], [-8.21, 6.25, 28.01], [-9.86, 4.78, 28.06], [-8.2, 6.99, 30.15], [-9.85, 8.48, 30.22], [-4.94, 1.89, 6.74], [-6.58, 0.44, 6.74], [-4.94, 2.67, 8.83], [-6.58, 4.14, 8.83], [-6.57, 1.85, 12.05], [-4.93, 0.39, 12.05], [-6.57, 2.63, 14.16], [-4.93, 4.1, 14.16], [-4.93, 1.85, 17.38], [-6.57, 0.39, 17.38], [-4.93, 2.63, 19.49], [-6.57, 4.1, 19.49], [-6.57, 1.85, 22.71], [-4.93, 0.39, 22.71], [-6.57, 2.63, 24.82], [-4.93, 4.1, 24.82], [-4.9, 1.75, 27.9], [-6.58, 0.31, 27.93], [-4.88, 2.46, 30.05], [-6.55, 3.9, 30.18], [-4.94, 6.38, 6.74], [-6.58, 4.92, 6.74], [-4.94, 7.16, 8.83], [-6.58, 8.62, 8.83], [-6.57, 6.34, 12.05], [-4.93, 4.87, 12.05], [-6.57, 7.11, 14.16], [-4.93, 8.58, 14.16], [-4.93, 6.34, 17.38], [-6.57, 4.87, 17.38], [-4.93, 7.11, 19.49], [-6.57, 8.58, 19.49], [-6.57, 6.34, 22.71], [-4.93, 4.87, 22.71], [-6.57, 7.11, 24.82], [-4.93, 8.58, 24.82], [-4.94, 6.27, 28.02], [-6.56, 4.79, 28.04], [-4.92, 7.1, 30.17], [-6.61, 8.54, 30.13], [-1.65, 1.89, 6.74], [-3.3, 0.44, 6.74], [-1.65, 2.67, 8.83], [-3.3, 4.14, 8.83], [-3.29, 1.85, 12.05], [-1.64, 0.39, 12.05], [-3.29, 2.63, 14.16], [-1.64, 4.1, 14.16], [-1.64, 1.85, 17.38], [-3.29, 0.39, 17.38], [-1.64, 2.63, 19.49], [-3.29, 4.1, 19.49], [-3.29, 1.85, 22.71], [-1.64, 0.39, 22.71], [-3.29, 2.63, 24.82], [-1.64, 4.1, 24.82], [-1.62, 1.77, 28.02], [-3.25, 0.28, 28.0], [-1.62, 2.55, 30.16], [-3.29, 4.02, 30.13], [-1.65, 6.38, 6.74], [-3.3, 4.92, 6.74], [-1.65, 7.16, 8.83], [-3.3, 8.62, 8.83], [-3.29, 6.34, 12.05], [-1.64, 4.87, 12.05], [-3.29, 7.11, 14.16], [-1.64, 8.58, 14.16], [-1.64, 6.34, 17.38], [-3.29, 4.87, 17.38], [-1.64, 7.11, 19.49], [-3.29, 8.58, 19.49], [-3.29, 6.34, 22.71], [-1.64, 4.87, 22.71], [-3.29, 7.11, 24.82], [-1.64, 8.58, 24.82], [-1.64, 6.27, 27.96], [-3.29, 4.81, 27.99], [-1.68, 7.1, 30.1], [-3.3, 8.62, 30.1], [-11.51, 1.89, 6.74], [-0.01, 0.44, 6.74], [-11.51, 2.67, 8.83], [-0.01, 4.14, 8.83], [0.0, 1.85, 12.05], [-11.5, 0.39, 12.05], [0.0, 2.63, 14.16], [-11.5, 4.1, 14.16], [-11.5, 1.85, 17.38], [0.0, 0.39, 17.38], [-11.5, 2.63, 19.49], [0.0, 4.1, 19.49], [0.0, 1.85, 22.71], [-11.5, 0.39, 22.71], [0.0, 2.63, 24.82], [-11.5, 4.1, 24.82], [-11.53, 1.8, 28.06], [0.01, 0.3, 28.06], [-11.51, 2.57, 30.22], [-0.0, 4.07, 30.18], [1.64, 6.38, 6.74], [-0.01, 4.92, 6.74], [1.64, 7.16, 8.83], [-0.01, 8.62, 8.83], [0.0, 6.34, 12.05], [1.64, 4.87, 12.05], [0.0, 7.11, 14.16], [1.64, 8.58, 14.16], [1.64, 6.34, 17.38], [0.0, 4.87, 17.38], [1.64, 7.11, 19.49], [0.0, 8.58, 19.49], [0.0, 6.34, 22.71], [1.64, 4.87, 22.71], [0.0, 7.11, 24.82], [1.64, 8.58, 24.82], [1.66, 6.26, 28.06], [0.0, 4.8, 28.03], [1.61, 7.02, 30.2], [-0.01, 8.56, 30.17], [-7.09, 6.36, 43.47], [0.28, 8.6, 43.76], [-5.83, 0.74, 43.47], [-10.02, 7.49, 43.44], [0.89, 5.8, 42.9], [-4.79, 8.02, 42.87], [-9.39, 4.69, 43.09], [-1.96, 6.93, 42.9], [1.71, 8.04, 41.1], [-7.27, 1.3, 41.07], [-8.56, 6.93, 41.04], [-4.38, 0.18, 41.07], [-3.36, 7.46, 40.31], [-10.76, 5.21, 40.37], [-0.53, 6.35, 40.35], [-8.01, 4.15, 40.37], [-5.82, 0.74, 38.6], [-9.95, 7.46, 38.58], [0.29, 8.6, 38.59], [-7.11, 6.36, 38.59], [-9.33, 4.67, 37.77], [-1.94, 6.91, 37.77], [-4.84, 8.04, 37.78], [0.88, 5.81, 37.76], [-8.49, 6.91, 36.04], [-4.36, 0.2, 36.0], [-7.37, 1.35, 36.06], [1.79, 8.06, 36.0], [-0.4, 6.35, 35.3], [-7.94, 4.12, 35.26], [-10.78, 5.26, 35.14], [-3.42, 7.51, 35.32], [0.36, 8.61, 33.42], [-7.09, 6.36, 33.46], [-9.91, 7.53, 33.43], [-5.9, 0.75, 33.5], [-4.77, 7.95, 32.86], [1.02, 5.85, 32.61], [-1.9, 6.86, 32.89], [-9.38, 4.7, 32.69], [-8.74, 1.87, 43.47], [-1.36, 4.12, 43.76], [-4.19, 5.23, 43.47], [-11.66, 3.01, 43.44], [-0.76, 1.31, 42.9], [-6.44, 3.54, 42.87], [-11.04, 0.21, 43.09], [-3.6, 2.44, 42.9], [0.06, 3.55, 41.1], [-5.63, 5.78, 41.07], [-10.21, 2.44, 41.04], [-2.74, 4.66, 41.07], [-5.0, 2.98, 40.31], [-12.4, 0.73, 40.37], [-2.17, 1.87, 40.35], [-6.36, 8.64, 40.37], [-4.18, 5.22, 38.6], [-11.6, 2.98, 38.58], [-1.35, 4.12, 38.59], [-8.76, 1.88, 38.59], [-10.97, 0.18, 37.77], [-3.58, 2.42, 37.77], [-6.49, 3.56, 37.78], [-0.76, 1.32, 37.76], [-10.12, 2.42, 36.0], [-2.69, 4.65, 36.01], [-5.72, 5.83, 36.05], [0.17, 3.54, 36.03], [-2.04, 1.86, 35.25], [-6.25, 8.59, 35.28], [-12.39, 0.78, 35.13], [-5.12, 3.04, 35.29], [-1.16, 4.09, 33.47], [-8.6, 1.87, 33.4], [-11.58, 2.98, 33.36], [-4.19, 5.24, 33.56], [-6.45, 3.65, 32.83], [-0.67, 1.29, 32.59], [-3.63, 2.44, 32.91], [-10.82, 0.21, 32.71]], "largest_force_eV_per_A": 0.026}, "notes_on_the_results": {"warnings": ["r²SCAN all but closes P's gap, so its edges are less sure.", "The Fermi level has reached r²SCAN's own valence band, whose carriers hold it back, so the barriers are less sure. The edges are read just behind the relaxed atoms."]}, "run_times": ["structure search with the learned potential PET-MAD and D3 (240 atoms): 769 s on 16 vCPUs (AMD EPYC).", "r²SCAN+rVV10 potentials and edges of a bulk crystal in our DFT code (4 atoms): 6 s on 16 vCPUs (AMD EPYC).", "HSE06 band edges of a bulk crystal in our DFT code (4 atoms): 7 s on 16 vCPUs (AMD EPYC).", "r²SCAN+rVV10 relaxation of a slab in our DFT code, 3 runs (80 to 240 atoms): 206 to 1,297 s each on 16 vCPUs (Intel Xeon).", "r²SCAN+rVV10 single point of a slab in our DFT code (240 atoms): 499 s on 60 vCPUs (Intel Xeon).", "r²SCAN+rVV10 single point of a slab in our DFT code, 2 runs (80 to 160 atoms): 169 to 277 s each on 16 vCPUs (Intel Xeon)."]}